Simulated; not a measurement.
{"series": "Adsorption of oxidants on 4H-SiC(0001), with one OH on each top Si atom", "what_changes": "the oxidant", "about": "These values are gathered from the members' own records, and the series may have further members that aren't given here. A pair of members is compared in the methods that have both. The methods disagree on it if two put it in opposite orders, each by more than any stated margin, and it's otherwise too close to tell if one is within that margin. Signs are counted likewise. A percentage is null where the mean size is within the margin. Agreement between methods doesn't show that they're right.", "quantities": [{"quantity": "adsorption energy, in eV", "methods_and_checks": ["Plane-wave PAW DFT, with one adsorbate in a periodic slab's cell. A learned potential proposed the poses, r²SCAN+rVV10 relaxed the best, and the other functionals took its lowest structure, which they relaxed again on metals and left as it was elsewhere, so another form may be lower in them. Each value is for the lowest structure found in which the adsorbate stays whole, counted from the clean slab and the free adsorbate, and is negative for binding. A member that reacted in every start, or in effect in its lowest structure, is missing. Reactions weren't searched for and no barrier was calculated, so a member with no remark on a lower product may be only metastable too. Members can also differ in their cell, as each one's coverage shows, and unlike surfaces in their slab's thickness and in how fully they're ended."], "members": [{"member": "H2O", "note": "1.0 per nm²; hydrogen-bonded; its class is unchecked against measurements", "r²SCAN+rVV10": -0.48, "rev-vdW-DF2": -0.43, "RPBE-D3": -0.33, "HSE06-D3": -0.44, "ωB97M-V": -0.4}, {"member": "H2O2", "note": "1.0 per nm²; hydrogen-bonded; its class is unchecked against measurements", "r²SCAN+rVV10": -0.57, "rev-vdW-DF2": -0.51, "RPBE-D3": -0.4, "HSE06-D3": -0.5, "ωB97M-V": -0.48}, {"member": "O2", "note": "1.0 per nm²; no bond to the surface; its class is unchecked against measurements", "r²SCAN+rVV10": -0.13, "rev-vdW-DF2": -0.09, "RPBE-D3": -0.09, "HSE06-D3": -0.09, "ωB97M-V": -0.12}, {"member": "O3", "note": "1.0 per nm²; hydrogen-bonded; its class is unchecked against measurements; its own record has a doubt", "r²SCAN+rVV10": -0.27, "rev-vdW-DF2": -0.22, "RPBE-D3": -0.16, "HSE06-D3": -0.12}, {"member": "N2O", "note": "1.0 per nm²; hydrogen-bonded; its class is unchecked against measurements", "r²SCAN+rVV10": -0.23, "rev-vdW-DF2": -0.17, "RPBE-D3": -0.18, "HSE06-D3": -0.2, "ωB97M-V": -0.23}, {"member": "CO2", "note": "1.0 per nm²; hydrogen-bonded; its class is unchecked against measurements", "r²SCAN+rVV10": -0.25, "rev-vdW-DF2": -0.18, "RPBE-D3": -0.19, "HSE06-D3": -0.21, "ωB97M-V": -0.25}], "agreement": {"margin": 0.05, "all methods": {"on_each_member's_sign": {"agree": 6, "disagree": 0}, "on_each_pair's_order": {"agree": 11, "disagree": 0, "too_close_to_tell": 4}}, "rev-vdW-DF2 against r²SCAN+rVV10": {"on_each_member's_sign": {"agree": 6, "disagree": 0}, "on_each_pair's_order": {"agree": 12, "disagree": 0, "too_close_to_tell": 3}, "mean_difference": 0.055, "mean_absolute_difference_as_percent_of_the_mean_size": 17.1, "mean_absolute_difference_in_changes_between_members_as_percent_of_their_mean_size": 6.4}, "RPBE-D3 against r²SCAN+rVV10": {"on_each_member's_sign": {"agree": 6, "disagree": 0}, "on_each_pair's_order": {"agree": 12, "disagree": 0, "too_close_to_tell": 3}, "mean_difference": 0.0967, "mean_absolute_difference_as_percent_of_the_mean_size": 30.1, "mean_absolute_difference_in_changes_between_members_as_percent_of_their_mean_size": 33.7}, "HSE06-D3 against r²SCAN+rVV10": {"on_each_member's_sign": {"agree": 6, "disagree": 0}, "on_each_pair's_order": {"agree": 11, "disagree": 0, "too_close_to_tell": 4}, "mean_difference": 0.0617, "mean_absolute_difference_as_percent_of_the_mean_size": 19.2, "mean_absolute_difference_in_changes_between_members_as_percent_of_their_mean_size": 23.2}, "ωB97M-V against r²SCAN+rVV10": {"on_each_member's_sign": {"agree": 5, "disagree": 0}, "on_each_pair's_order": {"agree": 9, "disagree": 0, "too_close_to_tell": 1}, "mean_difference": 0.036, "mean_absolute_difference_as_percent_of_the_mean_size": 10.8, "mean_absolute_difference_in_changes_between_members_as_percent_of_their_mean_size": 23.0}}}]}